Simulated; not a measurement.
{"formula": "Rb2CoAgH6", "space_group": "P-3m1", "property": "Bader charges", "method": {"name": "r²SCAN, with Bader's analysis of the density", "program": "our DFT code", "known_error": "In our tests on over 100 crystals, our DFT code's and VASP's mean charges of an element differed by 0.01 e in the median, and by about 0.3 e at most, in perchlorates, where our DFT code's match a calculation with all the electrons."}, "notes": ["A Bader charge is not an oxidation state: in a salt it's usually smaller, and in an alloy it also counts how the atoms share the space.", "Our own script averages the atoms' charges, and gives any maximum of the density on a bond between two like atoms of a non-metal or metalloid to those atoms.", "The remaining notes are on the crystal's structure and ground state.", "The gap in r²SCAN is typically 20 to 30% too narrow, by our tests."], "structure": {"cell": {"a": 5.869, "c": 5.076}, "sites": [["Rb", "2d", "1/3", "2/3", 0.2366], ["Co", "1a", 0, 0, 0], ["Ag", "1b", 0, 0, 0.5], ["H", "6i", 0.1277, 0.8723, 0.8298]], "relaxed_in": "r²SCAN", "starting_structure": "a guess, made by putting other elements into another crystal's structure, and relaxing or resizing it with learned potentials"}, "values": {"mean_charges_e": {"Rb": 0.81, "Co": 0.43, "Ag": 0.2, "H": -0.38}, "mean_basin_volumes_Å3": {"Rb": 29.3, "Co": 10.8, "Ag": 23.6, "H": 9.7}}, "ground_state": {"method": "r²SCAN", "program": "our DFT code", "energy_above_hull_meV_per_atom": 0, "magnetic_order": "none"}, "run_times": {"this_property": ["Our DFT code, r²SCAN single point with Bader charges (10 atoms, 384 k-points): 16 s on 4 vCPUs (Intel Xeon)."]}}